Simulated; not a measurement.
{"property": "energy of slip along a plane", "host": "CoSi2", "host_structure": "fluorite-type", "slip": "slip by 1/2[1 -1 0] on (1 1 1), between its closer planes", "series": ["The slip by 1/2[1 -1 0] on (1 1 1), between its closer planes in fluorite-type crystals", "Slip in fluorite-type CoSi2"], "definition": "It's the generalised stacking-fault energy: the excess over the perfect crystal, for each unit of area, as the crystal above a plane slips on that below. Its highest value is the unstable fault energy, and isn't a dislocation's Peierls barrier. On the straight path the atoms and the cell relax only along the normal. Its second half mirrors its first. On the free path they also relax sideways, at right angles to the vector. No atom relaxes along the vector, and the plane keeps its smallest cell, so a lower route may exist. Where the plane has unlike gaps between its layers of atoms, the curve is for one of them, which the structure shows.", "method": "r²SCAN, with plane waves and PAW, in a leaning periodic cell of 21 atoms with no vacuum, and one slip plane in its 21 Å. The learned potential PET-MAD mapped 143 shifts, up to 1.3 Å to either side of the straight path. Its lowest route gave the free path's starts. The plane waves faded out smoothly about a cutoff of 510 eV, with Gaussian smearing of 0.2 eV, and energies are taken to zero width. It was relaxed on 9×9×1 k-points, and its energy is on 15×15×2. The DFT code's search for lower electronic states ran on each final structure, and included magnetic ones. PBEsol, RPBE and LDA repeated the highest points as single points on r²SCAN's structures, at 390, 390 and 390 eV. The structures were scaled by 0.999 for PBEsol, 1.014 for RPBE and 0.992 for LDA, which brings the pure host to that functional's own volume. There is no spin–orbit coupling, and no vibration or temperature. Neighbours are listed out to 2.81 Å, or to 1.22 times the nearest one's distance if that is more.", "known_errors": "The energy of slip hasn't been checked against measurements. Cells half as long again moved six curves' tops by 0.3% on average. A search on a wider grid, with about four times the points, found no lower unbroken path for any of 20 curves drawn at random.", "doubts": ["Some of these results are doubtful; see the notes after them."], "geometry_r2SCAN": {"vector_in_the_printed_cells_ang": [1.879, -3.255, 0.0], "its_length_ang": 3.759, "gap_between_the_atomic_planes_ang": 0.767}, "straight_path": {"highest_energy_mJ_per_m2": {"r2SCAN": 3176, "PBEsol": 3174, "RPBE": 2689, "LDA": 3275}, "agreement": "The methods agree on the sign. They span 586, or 19% of their mean size.", "its_share_of_the_vector": 0.5, "steepest_slope_r2SCAN_GPa": 36.76, "curve_r2SCAN": {"share_of_the_vector": [0.071, 0.143, 0.214, 0.286, 0.357, 0.429, 0.5], "energy_mJ_per_m2": [401, 1318, 2164, 2693, 2974, 3126, 3176], "restoring_stress_GPa": [27.33, 36.44, 25.92, 14.43, 7.82, 3.8, 0.0], "expansion_along_the_normal_ang": [0.07, 0.25, 0.53, 0.74, 0.9, 0.98, 1.0], "shortest_distance_across_the_plane_ang": ["Co–Si 2.12", "Co–Si 2.04", "Co–Si 2.06", "Co–Si 2.11", "Co–Si 2.16", "Co–Si 2.18", "Co–Si 2.18"]}, "at_the_highest_point_r2SCAN": {"on_the_coarser_mesh_mJ_per_m2": 3094, "nearest_inequivalent_atoms": [{"element": "Si", "height_ang": -3.23, "neighbours_ang": "1 Co at 2.282, 3 Co at 2.301, 3 Si at 2.652, 3 Si at 2.659", "bader_charge_e": 0.61}, {"element": "Si", "height_ang": -1.69, "neighbours_ang": "3 Co at 2.294, 1 Co at 2.301, 3 Si at 2.659", "bader_charge_e": 0.61}, {"element": "Co", "height_ang": -0.95, "neighbours_ang": "1 Si at 2.182, 1 Si at 2.282, 3 Si at 2.294", "bader_charge_e": -0.73}, {"element": "Si", "height_ang": 0.95, "neighbours_ang": "2 Co at 2.184, 3 Si at 2.602", "bader_charge_e": 0.28}, {"element": "Si", "height_ang": 2.38, "neighbours_ang": "3 Co at 2.296, 3 Si at 2.602, 3 Si at 2.691", "bader_charge_e": 0.36}, {"element": "Co", "height_ang": 3.13, "neighbours_ang": "1 Si at 2.186, 3 Si at 2.296, 3 Si at 2.327, 1 Si at 2.340", "bader_charge_e": -1.1}], "cell_ang": [[3.759, 0.0, 0.0], [1.879, 3.255, 0.0], [-0.94, -0.543, 22.483]], "atoms_ang": ["Si 1.879 1.085 0.410", "Si 0.000 0.000 1.945", "Co 1.879 1.085 2.710", "Si 3.759 2.170 3.460", "Si 1.879 1.085 5.006", "Co 3.759 2.170 5.767", "Si 0.000 0.000 6.531", "Si 3.759 2.170 8.068", "Co 0.000 0.000 8.813", "Si 4.698 2.713 10.706", "Si 2.819 1.628 12.141", "Co 4.698 2.713 12.892", "Si 0.940 0.543 13.732", "Si 4.698 2.713 15.232", "Co 0.940 0.543 15.995", "Si 2.819 1.628 16.772", "Si 0.940 0.543 18.304", "Co 2.819 1.628 19.068", "Si 4.698 2.713 19.827", "Si 2.819 1.628 21.368", "Co 4.698 2.713 22.129"]}}, "free_path": {"highest_energy_mJ_per_m2": {"r2SCAN": 2476, "PBEsol": 2428, "RPBE": 2095, "LDA": 2534}, "agreement": "The methods agree on the sign. They span 439, or 18% of their mean size.", "its_share_of_the_vector": 0.43, "curve_r2SCAN": {"share_of_the_vector": [0.071, 0.143, 0.214, 0.286, 0.357, 0.429, 0.5, 0.571, 0.643, 0.714, 0.786, 0.857, 0.929], "energy_mJ_per_m2": [378, 1103, 1729, 2192, 2431, 2476, 2473, 2476, 2431, 2192, 1729, 1103, 378], "restoring_stress_GPa": [24.14, 26.44, 20.38, 13.84, 4.14, -0.17, 0.0, 0.17, -4.14, -13.84, -20.38, -26.44, -24.14], "expansion_along_the_normal_ang": [0.06, 0.22, 0.39, 0.51, 0.64, 0.68, 0.68, 0.68, 0.64, 0.51, 0.39, 0.22, 0.06], "move_to_the_side_ang": [-0.04, -0.15, -0.29, -0.45, -0.7, -0.92, -1.37, -0.92, -0.7, -0.45, -0.29, -0.15, -0.04], "largest_moment_muB": [0.0, 0.0, 0.0, 0.0, 0.0, 0.34, 0.37, 0.34, 0.0, 0.0, 0.0, 0.0, 0.0], "shortest_distance_across_the_plane_ang": ["Co–Si 2.15", "Co–Si 2.13", "Co–Si 2.16", "Co–Si 2.22", "Co–Si 2.33", "Si–Si 2.32", "Si–Si 2.32", "Si–Si 2.32", "Co–Si 2.33", "Co–Si 2.22", "Co–Si 2.16", "Co–Si 2.13", "Co–Si 2.15"]}, "at_the_highest_point_r2SCAN": {"on_the_coarser_mesh_mJ_per_m2": 2471, "nearest_inequivalent_atoms": [{"element": "Si", "height_ang": -3.02, "neighbours_ang": "3 Co at 2.320, 1 Co at 2.328, 2 Si at 2.580, 1 Si at 2.588, 3 Si at 2.697", "bader_charge_e": 0.56, "moment_muB": -0.01}, {"element": "Si", "height_ang": -1.61, "neighbours_ang": "1 Co at 2.222, 1 Si at 2.324, 2 Co at 2.352, 1 Co at 2.377, 2 Si at 2.580, 1 Si at 2.588", "bader_charge_e": 0.45, "moment_muB": -0.02}, {"element": "Co", "height_ang": -0.69, "neighbours_ang": "1 Si at 2.328, 2 Si at 2.352, 1 Si at 2.377, 2 Si at 2.453, 1 Si at 2.837", "bader_charge_e": -0.48, "moment_muB": 0.34}, {"element": "Si", "height_ang": 0.69, "neighbours_ang": "1 Co at 2.233, 1 Si at 2.324, 2 Co at 2.453, 3 Si at 2.658", "bader_charge_e": 0.13, "moment_muB": -0.01}, {"element": "Si", "height_ang": 2.22, "neighbours_ang": "1 Co at 2.272, 2 Co at 2.283, 3 Si at 2.658, 2 Si at 2.663, 1 Si at 2.673", "bader_charge_e": 0.47, "moment_muB": 0.01}, {"element": "Co", "height_ang": 2.92, "neighbours_ang": "1 Si at 2.233, 1 Si at 2.272, 2 Si at 2.283, 3 Si at 2.331, 1 Si at 2.343", "bader_charge_e": -1.08, "moment_muB": 0.01}], "cell_ang": [[3.759, 0.0, 0.0], [1.879, 3.255, 0.0], [-1.873, -0.772, 22.161]], "atoms_ang": ["Si 1.908 1.102 0.237", "Si 0.029 0.017 1.766", "Co 1.909 1.102 2.535", "Si 3.788 2.187 3.302", "Si 1.909 1.102 4.828", "Co 3.789 2.187 5.608", "Si 0.029 0.016 6.429", "Si 3.782 2.184 7.830", "Co 0.039 0.023 8.758", "Si 3.801 2.504 10.131", "Si 1.919 1.418 11.667", "Co 3.791 2.499 12.365", "Si 0.032 0.328 13.216", "Si 3.793 2.500 14.708", "Co 0.033 0.329 15.482", "Si 1.913 1.414 16.259", "Si 0.034 0.329 17.786", "Co 1.913 1.415 18.560", "Si 3.793 2.500 19.322", "Si 1.914 1.415 20.859", "Co 3.793 2.500 21.625"]}}, "perfect_crystal_r2SCAN": {"space_group": "Fm-3m (225)", "unstrained_cell_to_which_the_indices_refer": {"a_ang": 5.316, "b_ang": 5.316, "c_ang": 5.316, "alpha": 90.0, "beta": 90.0, "gamma": 90.0}, "bulk_modulus_at_fixed_shape_and_sites_GPa": 197, "atoms": [{"element": "Si", "neighbours_ang": "4 Co at 2.302, 6 Si at 2.658", "bader_charge_e": 0.58}, {"element": "Co", "neighbours_ang": "8 Si at 2.302", "bader_charge_e": -1.16}]}, "notes_on_the_results": {"doubts": ["r²SCAN gave atoms moments of up to 0.37 μB, though the host isn't a magnet. It tends to overstate metals' magnetism."]}, "run_times": ["r²SCAN relaxation of the perfect crystal, in the DFT code (3 atoms): 17 s on 8 vCPUs (AMD EPYC).", "a search of paths of slip on the learned potential PET-MAD (12 atoms): 31 s on 16 vCPUs (AMD EPYC).", "r²SCAN single points of the perfect crystal, in the DFT code (21 atoms): 213 s on 8 vCPUs (AMD EPYC).", "r²SCAN relaxations and single points along a slip, in the DFT code, 3 runs (21 atoms): 292 to 2,556 s each on 16 vCPUs (AMD EPYC).", "PBEsol search for the perfect crystal's volume, in the DFT code (3 atoms): 5 s on 8 vCPUs (AMD EPYC).", "PBEsol single points on r²SCAN's structures, in the DFT code (21 atoms): 99 s on 16 vCPUs (AMD EPYC).", "RPBE search for the perfect crystal's volume, in the DFT code (3 atoms): 7 s on 8 vCPUs (AMD EPYC).", "RPBE single points on r²SCAN's structures, in the DFT code (21 atoms): 102 s on 16 vCPUs (AMD EPYC).", "LDA search for the perfect crystal's volume, in the DFT code (3 atoms): 8 s on 8 vCPUs (AMD EPYC).", "LDA single points on r²SCAN's structures, in the DFT code (21 atoms): 90 s on 16 vCPUs (AMD EPYC)."]}